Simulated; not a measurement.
{"formula": "Sr8As5S", "space_group": "I-4", "property": "orbital make-up of the electronic states", "method": {"name": "r²SCAN+rVV10, with Löwdin's projections of the states", "program": "our DFT code", "known_error": "In our tests on 61 crystals, our DFT code and VASP agreed within 0.05 eV on a centre and 1 point on a share nine times in ten, but another choice of orbitals often changes a share by 10 to 60% of itself, and typically moves a centre by 0.1 eV, or by 0.3 for an early metal's d and 0.7 for a metal's p."}, "notes": ["Our DFT code projects the states on free atoms' orbitals, made orthogonal by Löwdin's method, and our own script averages over energy, so counts and shares are approximate.", "A shell's centre is the mean energy of the middle 80% of its filled states, over all its element's atoms, and its marks are the means around their 10% and 90% points. Its count includes its share of the bonds, so a formally empty shell has one too.", "Energies are from the Fermi level, and states are counted down to −17 eV. A shell may have gaps between its marks, so its centre is a mean and needn't be a level. Weight in a distant band can pull a mark far out, and the centre too.", "Densities of states are of both spins, and are converged to about 5%, except beside narrow peaks and in dips. Those at the Fermi level are averaged over about 0.1 eV, so beside a steep edge they take in its tail.", "The rest of the states lies in shells that aren't named, such as most elements' outer s, or in no orbital, as between the atoms. Most metals' empty p shells aren't projected on, so their neighbours' counts and shares take in part of that weight.", "The empty d shell of Sr is projected on for the shares, and not for the counts.", "The d shell of Sr is wide enough to take in part of the neighbours' states, so its weight at the Fermi level can be too high."], "structure": {"cell": {"a": 9.349, "c": 9.382}, "sites": [["Sr", "8g", 0.0669, 0.1843, 0.3039], ["Sr", "8g", 0.0716, 0.3192, 0.9409], ["As", "2a", 0, 0, 0], ["As", "8g", 0.1277, 0.2508, 0.6225], ["S", "2c", 0, 0.5, 0.25]], "relaxed_in": "r²SCAN+rVV10", "starting_structure": "a guess, made by putting other elements into another crystal's structure, and relaxing or resizing it with learned potentials"}, "values": {"filled_shells": {"As 4s": {"electrons_per_atom": 1.8, "centre_eV": -9.03, "lower_mark_eV": -9.3, "upper_mark_eV": -8.9}, "As 4p": {"electrons_per_atom": 4.9, "centre_eV": -0.91, "lower_mark_eV": -1.9, "upper_mark_eV": -0.2}, "S 3p": {"electrons_per_atom": 5.4, "centre_eV": -2.68, "lower_mark_eV": -2.9, "upper_mark_eV": -1.5}}, "states_at_the_fermi_level_per_eV_per_atom": 0.56, "mean_states_per_eV_per_atom_in_ranges_from_the_fermi_level": {"−1.5 to 0 eV": 1.09, "−0.3 to 0 eV": 1.02, "0 to 0.3 eV": 0.23, "0 to 1.5 eV": 0.049}, "shares_at_the_fermi_level_percent": {"As 4p": 75, "Sr 4d": 21, "S 3p": 1, "the rest": 3}, "states_at_the_fermi_level_per_eV_per_atom_of_its_element": {"Sr 4d": 0.21, "As 4s": 0.004, "As 4p": 1.17, "S 3p": 0.066}}, "ground_state": {"method": "r²SCAN+rVV10", "program": "our DFT code", "energy_above_hull_meV_per_atom": 22, "magnetic_order": "none"}, "notes_on_the_results": {"notes": ["Within 1.5 eV of the Fermi level the density of states, per eV and atom and averaged over about 0.1 eV, is highest (1.41) at −0.70 eV. It stays above half of that from −1.48 to −0.03 eV. Within 1.5 eV of the Fermi level it is lowest (0.000) at +1.30 eV.", "The remaining notes are on the crystal's structure and ground state.", "The ground state's Fermi level lies about 0.4 eV below a gap of about 1.9 eV, with 1 hole between them for every 14 atoms."]}, "run_times": {"this_property": ["Our DFT code, r²SCAN+rVV10 single point with density of states, 2 runs (14 atoms, 6×6×6 k-mesh, 10×10×10 k-mesh for the density of states): 65 to 90 s each on 16 vCPUs (AMD EPYC).", "Of these, the runs added for the analysis of the shells (methods run: r²SCAN+rVV10) used 17 vCPU-minutes.", "Of these, the runs added for the analysis of the Fermi level (methods run: r²SCAN+rVV10) used 24 vCPU-minutes.", "A calculation may also rest on runs that weren't added for it."]}}